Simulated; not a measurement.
{"formula": "TiNbSb", "space_group": "I4/mmm", "property": "orbital make-up of the electronic states", "method": {"name": "r²SCAN, with Löwdin's projections of the states", "program": "our DFT code", "known_error": "In our tests on 61 crystals, our DFT code and VASP agreed within 0.05 eV on a centre and 1 point on a share nine times in ten, but another choice of orbitals often changes a share by 10 to 60% of itself, and typically moves a centre by 0.1 eV, or by 0.3 for an early metal's d and 0.7 for a metal's p."}, "notes": ["Our DFT code projects the states on free atoms' orbitals, made orthogonal by Löwdin's method, and our own script averages over energy, so counts and shares are approximate.", "A shell's centre is the mean energy of the middle 80% of its filled states, over all its element's atoms, and its marks are the means around their 10% and 90% points. Its count includes its share of the bonds, so a formally empty shell has one too.", "Energies are from the Fermi level, and states are counted down to −17 eV. A shell may have gaps between its marks, so its centre is a mean and needn't be a level. Weight in a distant band can pull a mark far out, and the centre too.", "Densities of states are of both spins, and are converged to about 5%, except beside narrow peaks and in dips. Those at the Fermi level are averaged over about 0.1 eV, so beside a steep edge they take in its tail.", "The rest of the states lies in shells that aren't named, such as most elements' outer s, or in no orbital, as between the atoms. Most metals' empty p shells aren't projected on, so their neighbours' counts and shares take in part of that weight.", "These states are calculated without spin–orbit coupling, which would split Sb 5p."], "caution": "The crystal's structure or ground state is in some doubt; see the notes after the results.", "structure": {"cell": {"a": 4.049, "c": 14.375}, "sites": [["Ti", "4e", 0, 0, 0.1579], ["Nb", "4c", 0, 0.5, 0], ["Sb", "4e", 0, 0, 0.3528]], "relaxed_in": "r²SCAN", "starting_structure": "a guess, made by putting other elements into a known structure and scaling its cell"}, "values": {"filled_shells": {"Ti 3d": {"electrons_per_atom": 3.0, "centre_eV": -1.65, "lower_mark_eV": -4.5, "upper_mark_eV": -0.3}, "Nb 4d": {"electrons_per_atom": 4.4, "centre_eV": -2.21, "lower_mark_eV": -5.0, "upper_mark_eV": -0.7}, "Sb 5s": {"electrons_per_atom": 1.5, "centre_eV": -10.47, "lower_mark_eV": -11.2, "upper_mark_eV": -7.9}, "Sb 5p": {"electrons_per_atom": 3.7, "centre_eV": -3.85, "lower_mark_eV": -5.5, "upper_mark_eV": -2.0}}, "states_at_the_fermi_level_per_eV_per_atom": 0.6, "mean_states_per_eV_per_atom_in_ranges_from_the_fermi_level": {"−1.5 to 0 eV": 0.84, "−0.3 to 0 eV": 0.64, "0 to 0.3 eV": 0.53, "0 to 1.5 eV": 1.02}, "shares_at_the_fermi_level_percent": {"Ti 3d": 62, "Nb 4d": 27, "Sb 5p": 6, "Sb 5s": 1, "the rest": 5}, "states_at_the_fermi_level_per_eV_per_atom_of_its_element": {"Ti 3d": 1.11, "Nb 4d": 0.48, "Sb 5s": 0.01, "Sb 5p": 0.11}}, "ground_state": {"method": "r²SCAN", "program": "our DFT code", "energy_above_hull_meV_per_atom": 15, "magnetic_order": "antiferromagnetic"}, "notes_on_the_results": {"notes": ["Within 1.5 eV of the Fermi level the density of states, per eV and atom and averaged over about 0.1 eV, is highest (1.90) at +1.25 eV. Within 1.5 eV of the Fermi level it is lowest (0.50) at +0.30 eV.", "The remaining notes are on the crystal's structure and ground state.", "Only some starts reach its moments, and DFT often gives such a metal moments that the real one lacks, so this one's may not be real."]}, "run_times": {"this_property": ["Our DFT code, r²SCAN single point with density of states (12 atoms, 294 k-points, 2,028-point k-mesh for the density of states, spin-polarised): 1.9 min on 16 vCPUs (AMD EPYC)."]}}